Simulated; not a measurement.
{"reaction": "NiCl2 + SiH2Cl2 → NiH(SiHCl2)Cl2", "what": "Oxidative addition in the gas: the metal inserts into the Si–H bond of SiH2Cl2.", "about": "One reaction of two uncharged molecules in the gas. The first is a precursor for atomic layer or chemical vapour deposition, a fragment of one or the product of its earlier exchanges, and the other a co-reactant, etchant, by-product or radical that it may meet. Such reactions run where doses overlap, and are only analogues of those on a surface. The reaction was listed by rule, so the same pair may react faster in another way, and its molecules may never have been made. Each is taken as a monomer, though some, such as BH3 and many of Al's, dimerise. Formulas show which atoms are joined, and no multiple bonds.", "method": {"program": "PySCF 2.15.1, in Gaussian basis sets with density fitting. Elements beyond Kr have scalar-relativistic core potentials, and lighter ones no relativity.", "search": "The learned potential OrbMol-v2 searched each molecule's shapes, conformers and spins. It sought the path from random guesses with the bonds half made, and by drawing the free molecules together, and followed each saddle down on both sides. Isomers of one complex are taken to interconvert freely.", "structures": "The lowest few forms of each molecule and the lowest path's saddles were relaxed in ωB97X-D3(BJ), in def2-TZVP with def2-SVP on C and H. So were that path's intermediates, and the reactants' complex and the deepest one where the potential binds them by over 34 kJ/mol, in one whole spin. That functional also gave the harmonic vibrations (by finite differences), the dipoles, the Mayer bond orders and the Hirshfeld charges, whose free atoms are spherical, spin-restricted Hartree–Fock ones.", "energies": "Single points on those structures in def2-TZVPD, with no counterpoise correction. ωB97M-V is the main method, and each molecule has the spin that is lowest in it. Open shells are unrestricted, and so is a singlet saddle, pair's complex or molecule with a partly filled d shell, where ωB97X-D3(BJ) finds that lower. Those states were tested for stability only in that functional, from which the others start. The d⁰ molecules of Cr, Ru and Os were tested too, unless a doubt says otherwise, but are taken as open shells only where all four functionals prefer that by 8 kJ/mol or more, since exact exchange favours it. Other singlet molecules are restricted and untested. r²SCAN has no exact exchange, and usually puts barriers too low. Spin–orbit coupling is left out, but for the levels of free O, OH and halogen atoms, which are from separate first-order PBE0 runs in our DFT code.", "thermal_terms": "Ideal gases at 1 bar, of rigid rotors with unscaled harmonic vibrations, each in one conformer. The entropy of modes under about 100 cm⁻¹ is damped by Grimme's formula. All the methods share these terms."}, "known_errors": ["Against measurements on small molecules, ωB97M-V missed three of our five marks. Its reaction enthalpies are off by 7 kJ/mol on average (8%) in 27 cases with no transition metal, which passed, and by 20 (24%) in 14 with one, which missed. Its 16 rates of abstraction are off threefold on average, which passed. Its 12 other rates are off twentyfold, and their changes between like cases by 106%, which missed. The worst are its only two of transition metals: Ti(NMe2)4 with NH3 is ten million times too slow, for no known reason, and Fe(CO)4 with H2, which changes spin, 20,000 times too fast. Its 20 activation energies are off by 7 kJ/mol (42%), which missed. In that order CCSD(T), which lacks that Ti case, is off by 6%, 16%, elevenfold, eightfold and 21%. Four more cases have no calculated rate. Nearly all the rates are of silanes and germanes, and none is of Mo, W, Ru, Rh or Ir, nor of an exchange between centres, a silylation, an addition to an oxo or a transfer of O.", "In 47 random cases with a rate, most of them small, a separate search from other random starts gave one over ten times higher in 1 (2%), by 300,000 times, and over ten times lower in 2.", "DFT refines only the potential's lowest saddle for a stage, unless that fails. "], "caution": "Some of these results are doubtful; see the notes after them.", "molecules": {"NiCl2": {"spin": "triplet", "charges_e": ["Ni +0.41"], "dipole_D": 0.01, "symmetry_number": 2}, "SiH2Cl2": {"spin": "singlet", "reacting_bonds": ["Si–H 1.47 Å, order 0.94"], "charges_e": ["Si +0.35"], "dipole_D": 1.23, "symmetry_number": 2}, "NiH(SiHCl2)Cl2": {"spin": "singlet", "reacting_bonds": ["Ni–Si 2.40 Å, order 0.51", "Ni–H 1.55 Å, order 0.58"], "charges_e": ["Ni +0.14"], "dipole_D": 1.45, "symmetry_number": 1}}, "the_parted_bond_in_the_product": "Si–H 3.95 Å, order 0.05", "reaction_enthalpy_at_298_K_kJ_mol": {"ωB97M-V": 183.3, "PW6B95-D3(BJ)": 163.0, "PBE0-D3(BJ)": 153.1, "r²SCAN-D4": 120.8, "range": "62.5 kJ/mol, 40% of their mean size", "signs": "agree"}, "of_which_zero_point_kJ_mol": -7.3, "reaction_entropy_at_298_K_J_mol_K": -133.5, "ωB97M-V_reaction_free_energy_at_1_bar_kJ_mol": {"100 °C": 233.9, "200 °C": 248.0, "300 °C": 262.1, "400 °C": 276.0}, "paths": [{"whole_spin": "singlet", "tries": 240, "path": "None was found, which doesn't show that the reaction is slow."}, {"whole_spin": "triplet", "tries": 240, "path": "None was found, which doesn't show that the reaction is slow.", "lowest_complexes_found": [{"what": "the reactants' complex", "enthalpy_over_the_free_reactants_at_298_K_kJ_mol": {"ωB97M-V": -41.3, "PW6B95-D3(BJ)": -39.9, "PBE0-D3(BJ)": -42.0, "r²SCAN-D4": -38.7, "range": "3.3 kJ/mol, 8% of their mean size", "signs": "agree"}, "entropy_at_298_K_J_mol_K": -133.6, "parting": ["Si–H 1.47 Å, order 0.95"], "forming": ["Ni–Si 3.52 Å, order 0.00", "Ni–H 3.75 Å, order 0.00"], "other_bonds_between_the_two": ["Ni–Cl 2.39 Å, order 0.41"], "charge_on_the_first_reactants_atoms_e": -0.16, "spin_on_them": 1.94}]}], "doubts": ["Some of these results are doubtful; see the notes after them."], "notes_on_the_results": {"caution": ["No triplet minimum was found for NiH(SiHCl2)Cl2. In ωB97X-D3(BJ) every such start rearranged, the best to a form at least 201 kJ/mol lower, in which a new Si–H bond has formed. So the values below are for a high-lying singlet, and not for what the pair would really form."], "doubts": ["NiH(SiHCl2)Cl2 mixes spins (⟨S²⟩ is 1.08 in ωB97M-V, for 0), so one determinant describes it poorly, and nothing was projected out.", "In ωB97X-D3(BJ) NiH(SiHCl2)Cl2 has a triplet form at least 201 kJ/mol lower, in which a new Si–H bond has formed, so it may not last."]}, "run_times": ["search over shapes, conformers and spins, with the learned potential OrbMol-v2, 3 runs (3 to 8 atoms): 12 to 44 s each on 4 vCPUs (AMD EPYC, Intel Xeon).", "ωB97X-D3(BJ) relaxations and vibrations, and single points in four functionals, in PySCF, 2 runs (3 to 8 atoms): 596 to 8,361 s each on 16 vCPUs (AMD EPYC).", "ωB97X-D3(BJ) relaxations and vibrations, and single points in four functionals, in PySCF (5 atoms): 66 s on 4 vCPUs (AMD EPYC).", "search for a reaction's path, with the learned potential OrbMol-v2, 4 runs (8 atoms): 149 to 350 s each on 16 vCPUs (AMD EPYC, Intel Xeon).", "ωB97X-D3(BJ) relaxation of a complex, its vibrations, and single points in four functionals, in PySCF (8 atoms): 2,482 s on 8 vCPUs (AMD EPYC).", "search for forms with a further donor on the metal, with the learned potential OrbMol-v2 (8 atoms): 19 s on 8 vCPUs (AMD EPYC)."]}